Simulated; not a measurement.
{"formula": "Fr2LiVS4", "space_group": "Fddd", "property": "orbital make-up of the electronic states", "method": {"name": "r²SCAN+rVV10, with Löwdin's projections of the states", "program": "our DFT code", "known_error": "In our tests on 61 crystals, our DFT code and VASP agreed within 0.05 eV on a centre and 1 point on a share nine times in ten, but another choice of orbitals often changes a share by 10 to 60% of itself, and typically moves a centre by 0.1 eV, or by 0.3 for an early metal's d and 0.7 for a metal's p."}, "notes": ["Our DFT code projects the states on free atoms' orbitals, made orthogonal by Löwdin's method, and our own script averages over energy, so counts and shares are approximate.", "A shell's centre is the mean energy of the middle 80% of its filled states, over all its element's atoms, and its marks are the means around their 10% and 90% points. Its count includes its share of the bonds, so a formally empty shell has one too.", "Energies are from the valence-band top, and states are counted down to −17 eV. A shell may have gaps between its marks, so its centre is a mean and needn't be a level. Weight in a distant band can pull a mark far out, and the centre too.", "The shares of the highest filled and the lowest empty state are means over any states that are degenerate with them. Those within 0.3 eV can differ, since a flatter band nearby can outweigh that state.", "The rest of the states lies in shells that aren't named, such as most elements' outer s, or in no orbital, as between the atoms. Most metals' empty p shells aren't projected on, so their neighbours' counts and shares take in part of that weight.", "The values leave out spin–orbit coupling.", "The remaining notes are on the crystal's structure and ground state.", "Nearly all the compounds of Fr from which the hull is built are copies of like elements' compounds, so a missing competing phase is likelier than usual.", "The gap in r²SCAN+rVV10 is typically 20 to 30% too narrow, by our tests."], "values": {"filled_shells": {"V 3d": {"electrons_per_atom": 3.7, "centre_eV": -2.09, "lower_mark_eV": null, "upper_mark_eV": -1.8}, "S 3p": {"electrons_per_atom": 4.8, "centre_eV": -1.54, "lower_mark_eV": -2.5, "upper_mark_eV": -0.3}}, "shares_within_0.3_eV_of_the_valence_band_top_percent": {"S 3p": 97, "the rest": 2}, "shares_within_0.3_eV_of_the_conduction_band_bottom_percent": {"V 3d": 69, "S 3p": 22, "the rest": 9}, "shares_of_the_highest_filled_state_percent": {"S 3p": 99, "the rest": 1}, "shares_of_the_lowest_empty_state_percent": {"V 3d": 70, "S 3p": 18, "the rest": 12}}, "structure": {"origin_choice": 2, "cell": {"a": 5.849, "b": 13.879, "c": 24.68}, "sites": [["Fr", "16g", 0.125, 0.125, 0.4477], ["Li", "8a", 0.125, 0.125, 0.125], ["V", "8b", 0.125, 0.125, 0.625], ["S", "32h", 0.092, 0.2866, 0.9247]], "relaxed_in": "r²SCAN+rVV10", "starting_structure": "a guess, made by putting other elements into another crystal's structure, with its cell estimated from like compounds, by learned potentials and a fit to DFT's volumes"}, "ground_state": {"method": "r²SCAN+rVV10", "program": "our DFT code", "energy_above_hull_meV_per_atom": 0, "magnetic_order": "none"}, "notes_on_the_results": {"notes": ["Part of V 3d lies far down, among the s bands, which pull its lower mark down to −5.2 eV, so that isn't given as a value."]}, "run_times": {"this_property": ["Our DFT code, r²SCAN+rVV10 single point with density of states (16 atoms, 5×5×5 k-mesh, 11×11×11 k-mesh for the density of states): 98 s on 16 vCPUs (Intel Xeon)."]}}